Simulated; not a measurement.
{"series": "Pairs of Zn on a site of Ga with a defect on a site of As in zinc-blende GaAs, at the charge -1", "what_changes": "the partner", "about": "These values are gathered from the members' own records, and the series may have further members that aren't given here. A pair of members is compared in the methods that have both. The methods disagree on it if two put it in opposite orders, each by more than any stated margin, and it's otherwise too close to tell if one is within that margin. Signs are counted likewise. A percentage is null where the mean size is within the margin. Agreement between methods doesn't show that they're right.", "quantities": [{"quantity": "the relaxation volume with the Fermi level tied to the valence band's edge, in Å³", "methods_and_checks": ["Plane-wave PAW DFT, from supercells' stresses, with each method on its own lattice. Against measurements, and as a share of their mean size, HSE06 missed the volumes of 12 dopants in Si, Ge, GaAs and diamond by 20% on average, the pressure shifts of 16 levels in Si, Ge, GaAs and InP by 19%, and the traceless dipoles of 6 defects in Si and diamond by 26%, with every clear sign right. Most of those levels' shifts are largely the band's own. No other host was checked, and so no oxide or nitride."], "members": [{"member": "Ga on a site of As", "HSE06": 7.8, "DD-r²SCAN": 6.4, "r²SCAN": 5.6}, {"member": "N on a site of As", "HSE06": -30.3, "DD-r²SCAN": -29.9, "r²SCAN": -30.3}], "agreement": {"margin": 0.7, "all methods": {"on_each_member's_sign": {"agree": 2, "disagree": 0}, "on_each_pair's_order": {"agree": 1, "disagree": 0}}, "DD-r²SCAN against HSE06": {"on_each_member's_sign": {"agree": 2, "disagree": 0}, "on_each_pair's_order": {"agree": 1, "disagree": 0}, "mean_difference": -0.5, "mean_absolute_difference_as_percent_of_the_mean_size": 4.7, "mean_absolute_difference_in_changes_between_members_as_percent_of_their_mean_size": 4.7}, "r²SCAN against HSE06": {"on_each_member's_sign": {"agree": 2, "disagree": 0}, "on_each_pair's_order": {"agree": 1, "disagree": 0}, "mean_difference": -1.1, "mean_absolute_difference_as_percent_of_the_mean_size": 5.8, "mean_absolute_difference_in_changes_between_members_as_percent_of_their_mean_size": 5.8}}}]}